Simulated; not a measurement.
{"formula": "FrTlBr2", "space_group": "R-3m", "property": "orbital make-up of the electronic states", "method": {"name": "r²SCAN+rVV10, with Löwdin's projections of the states", "program": "our DFT code", "known_error": "In our tests on 61 crystals, our DFT code and VASP agreed within 0.05 eV on a centre and 1 point on a share nine times in ten, but another choice of orbitals often changes a share by 10 to 60% of itself, and typically moves a centre by 0.1 eV, or by 0.3 for an early metal's d and 0.7 for a metal's p."}, "notes": ["Our DFT code projects the states on free atoms' orbitals, made orthogonal by Löwdin's method, and our own script averages over energy, so counts and shares are approximate.", "A shell's centre is the mean energy of the middle 80% of its filled states, over all its element's atoms, and its marks are the means around their 10% and 90% points. Its count includes its share of the bonds, so a formally empty shell has one too.", "Energies are from the valence-band top, and states are counted down to −17 eV. A shell may have gaps between its marks, so its centre is a mean and needn't be a level. Weight in a distant band can pull a mark far out, and the centre too.", "The shares of the highest filled and the lowest empty state are means over any states that are degenerate with them. Those within 0.3 eV can differ, since a flatter band nearby can outweigh that state.", "The rest of the states lies in shells that aren't named, such as most elements' outer s, or in no orbital, as between the atoms. Most metals' empty p shells aren't projected on, so their neighbours' counts and shares take in part of that weight.", "These states are calculated without spin–orbit coupling, which would split Br 4p and Tl 6p.", "The remaining notes are on the crystal's structure and ground state.", "Nearly all the compounds of Fr from which the hull is built are copies of like elements' compounds, so a missing competing phase is likelier than usual.", "Without spin–orbit coupling, the gap in r²SCAN+rVV10 of a halide of Tl or Pb is typically about 10% too narrow.", "With spin–orbit coupling a gap in r²SCAN+rVV10 is usually too narrow, so it needn't be nearer the real one than the gap without."], "structure": {"cell": {"a": 4.919, "c": 24.242}, "sites": [["Fr", "3a", 0, 0, 0], ["Tl", "3b", 0, 0, 0.5], ["Br", "6c", 0, 0, 0.2398]], "relaxed_in": "r²SCAN+rVV10", "starting_structure": "a guess, made by putting other elements into another crystal's structure, with its cell estimated from like compounds, by learned potentials and a fit to DFT's volumes"}, "values": {"filled_shells": {"Tl 6s": {"electrons_per_atom": 2.0, "centre_eV": -3.31, "lower_mark_eV": -4.1, "upper_mark_eV": -0.1}, "Tl 6p": {"electrons_per_atom": 0.8, "centre_eV": null, "lower_mark_eV": null, "upper_mark_eV": -1.3}, "Br 4p": {"electrons_per_atom": 5.6, "centre_eV": -1.21, "lower_mark_eV": -2.4, "upper_mark_eV": -0.4}}, "shares_within_0.3_eV_of_the_valence_band_top_percent": {"Br 4p": 72, "Tl 6s": 25, "the rest": 3}, "shares_within_0.3_eV_of_the_conduction_band_bottom_percent": {"Tl 6p": 62, "Br 4p": 3, "the rest": 35}, "shares_of_the_highest_filled_state_percent": {"Br 4p": 72, "Tl 6s": 25, "the rest": 3}, "shares_of_the_lowest_empty_state_percent": {"Tl 6p": 60, "Br 4p": 2, "the rest": 38}}, "ground_state": {"method": "r²SCAN+rVV10", "program": "our DFT code", "energy_above_hull_meV_per_atom": 56, "magnetic_order": "none"}, "notes_on_the_results": {"notes": ["Part of Tl 6p lies far down, among the s bands, which pull its lower mark down to −13.5 eV, and can pull its centre too, which comes out at −3.33 eV, so neither is given as a value."]}, "run_times": {"this_property": ["Our DFT code, r²SCAN+rVV10 single point with density of states (4 atoms, 6×6×6 k-mesh, 13×13×13 k-mesh for the density of states): 13 s on 16 vCPUs (Intel Xeon)."]}}